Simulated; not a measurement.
{"series": "Reactions with N2H4 in the gas: protolysis, by its H–NH2NH, at a precursor's CH2CHCH2", "what_changes": "the precursor, which may be a fragment of one or the product of its earlier exchanges, and may never have been made", "about": "These values are gathered from the members' own records, and the series may have further members that aren't given here. A pair of members is compared in the methods that have both. The methods disagree on it if two put it in opposite orders, each by more than any stated margin, and it's otherwise too close to tell if one is within that margin. Signs are counted likewise. A percentage is null where the mean size is within the margin. Agreement between methods doesn't show that they're right.", "quantities": [{"quantity": "the reaction's enthalpy at 298 K, in kJ/mol", "methods_and_checks": ["Single points in def2-TZVPD in PySCF, on ωB97X-D3(BJ) structures (or in a few cases ωB97X-V's) that the learned potential OrbMol-v2 proposed, with harmonic thermal terms. Each is one reaction of free molecules in the gas, which was listed by rule, and the pair may react faster in another way. Against measurements on small molecules, ωB97M-V missed three of our five marks. Its reaction enthalpies are off by 7 kJ/mol on average (8%) in 27 cases with no transition metal, which passed, and by 20 (24%) in 14 with one, which missed. Its 16 rates of abstraction are off threefold on average, which passed. Its 12 other rates are off twentyfold, and their changes between like cases by 106%, which missed. The worst are its only two of transition metals: Ti(NMe2)4 with NH3 is ten million times too slow, for no known reason, and Fe(CO)4 with H2, which changes spin, 20,000 times too fast. Its 20 activation energies are off by 7 kJ/mol (42%), which missed. In that order CCSD(T), which lacks that Ti case, is off by 6%, 16%, elevenfold, eightfold and 21%. Four more cases have no calculated rate. Nearly all the rates are of silanes and germanes, and none is of Mo, W, Ru, Rh or Ir, nor of an exchange between centres, a silylation, an addition to an oxo or a transfer of O."], "members": [{"member": "Co(CH2CHCH2)(CO)3 + N2H4 → Co(NH2NH)(CO)3 + CH3CHCH2", "note": "Its own record has doubts.", "ωB97M-V": 31.8, "PW6B95-D3(BJ)": 27.6, "PBE0-D3(BJ)": 32.8, "r²SCAN-D4": 26.7}, {"member": "Ir(CH2CHCH2)(CO)3 + N2H4 → Ir(NH2NH)(CO)3 + CH3CHCH2", "ωB97M-V": 27.1, "PW6B95-D3(BJ)": 17.3, "PBE0-D3(BJ)": 27.5, "r²SCAN-D4": 16.4}, {"member": "Mo(CH2CHCH2)4 + N2H4 → Mo(CH2CHCH2)3(NH2NH) + CH3CHCH2", "ωB97M-V": -45.7, "PW6B95-D3(BJ)": -43.0, "PBE0-D3(BJ)": -45.5, "r²SCAN-D4": -59.8}, {"member": "Mo(CH2CHCH2)Cp(CO)2 + N2H4 → Mo(NH2NH)Cp(CO)2 + CH3CHCH2 (Cp is cyclopentadienyl, C5H5)", "ωB97M-V": 13.4, "PW6B95-D3(BJ)": 11.0, "PBE0-D3(BJ)": 17.1, "r²SCAN-D4": 1.6}, {"member": "Ni(CH2CHCH2)2 + N2H4 → Ni(CH2CHCH2)(NH2NH) + CH3CHCH2", "note": "Its own record has doubts.", "ωB97M-V": 11.5, "PW6B95-D3(BJ)": 10.3, "PBE0-D3(BJ)": 14.9, "r²SCAN-D4": 12.4}, {"member": "Ni(CH2CHCH2)Cp + N2H4 → Ni(NH2NH)Cp + CH3CHCH2 (Cp is cyclopentadienyl, C5H5)", "note": "Its own record has doubts.", "ωB97M-V": 21.7, "PW6B95-D3(BJ)": 20.5, "PBE0-D3(BJ)": 27.5, "r²SCAN-D4": 36.5}, {"member": "Pt(CH2CHCH2)2 + N2H4 → Pt(CH2CHCH2)(NH2NH) + CH3CHCH2", "ωB97M-V": 37.6, "PW6B95-D3(BJ)": 33.7, "PBE0-D3(BJ)": 39.1, "r²SCAN-D4": 29.8}, {"member": "Rh(CH2CHCH2)(CO)2 + N2H4 → Rh(NH2NH)(CO)2 + CH3CHCH2", "ωB97M-V": 24.1, "PW6B95-D3(BJ)": 19.5, "PBE0-D3(BJ)": 21.6, "r²SCAN-D4": 9.7}, {"member": "Rh(CH2CHCH2)3 + N2H4 → Rh(CH2CHCH2)2(NH2NH) + CH3CHCH2", "ωB97M-V": 22.5, "PW6B95-D3(BJ)": 19.0, "PBE0-D3(BJ)": 20.6, "r²SCAN-D4": 7.4}, {"member": "Ru(CH2CHCH2)2(cod) + N2H4 → Ru(CH2CHCH2)(NH2NH)(cod) + CH3CHCH2 (cod is 1,5-cyclooctadiene, C8H12)", "note": "Its own record has doubts.", "ωB97M-V": 17.4, "PW6B95-D3(BJ)": 16.4, "PBE0-D3(BJ)": 14.0, "r²SCAN-D4": 1.8}], "agreement": {"margin": 4.0, "all methods": {"on_each_member's_sign": {"agree": 8, "disagree": 0, "too_close_to_tell": 2}, "on_each_pair's_order": {"agree": 26, "disagree": 5, "too_close_to_tell": 14}}, "PW6B95-D3(BJ) against ωB97M-V": {"on_each_member's_sign": {"agree": 10, "disagree": 0}, "on_each_pair's_order": {"agree": 34, "disagree": 0, "too_close_to_tell": 11}, "mean_difference": -2.91, "mean_absolute_difference_as_percent_of_the_mean_size": 13.6, "mean_absolute_difference_in_changes_between_members_as_percent_of_their_mean_size": 16.5}, "PBE0-D3(BJ) against ωB97M-V": {"on_each_member's_sign": {"agree": 10, "disagree": 0}, "on_each_pair's_order": {"agree": 36, "disagree": 0, "too_close_to_tell": 9}, "mean_difference": 0.82, "mean_absolute_difference_as_percent_of_the_mean_size": 9.4, "mean_absolute_difference_in_changes_between_members_as_percent_of_their_mean_size": 16.0}, "r²SCAN-D4 against ωB97M-V": {"on_each_member's_sign": {"agree": 8, "disagree": 0, "too_close_to_tell": 2}, "on_each_pair's_order": {"agree": 31, "disagree": 5, "too_close_to_tell": 9}, "mean_difference": -7.89, "mean_absolute_difference_as_percent_of_the_mean_size": 43.6, "mean_absolute_difference_in_changes_between_members_as_percent_of_their_mean_size": 46.1}}}, {"quantity": "the enthalpy of the fastest path's highest saddle over the free reactants at 298 K, in kJ/mol", "methods_and_checks": ["Single points in def2-TZVPD in PySCF, on ωB97X-D3(BJ) structures (or in a few cases ωB97X-V's) that the learned potential OrbMol-v2 proposed, with harmonic thermal terms. Each is one reaction of free molecules in the gas, which was listed by rule, and the pair may react faster in another way. Against measurements on small molecules, ωB97M-V missed three of our five marks. Its reaction enthalpies are off by 7 kJ/mol on average (8%) in 27 cases with no transition metal, which passed, and by 20 (24%) in 14 with one, which missed. Its 16 rates of abstraction are off threefold on average, which passed. Its 12 other rates are off twentyfold, and their changes between like cases by 106%, which missed. The worst are its only two of transition metals: Ti(NMe2)4 with NH3 is ten million times too slow, for no known reason, and Fe(CO)4 with H2, which changes spin, 20,000 times too fast. Its 20 activation energies are off by 7 kJ/mol (42%), which missed. In that order CCSD(T), which lacks that Ti case, is off by 6%, 16%, elevenfold, eightfold and 21%. Four more cases have no calculated rate. Nearly all the rates are of silanes and germanes, and none is of Mo, W, Ru, Rh or Ir, nor of an exchange between centres, a silylation, an addition to an oxo or a transfer of O."], "members": [{"member": "Co(CH2CHCH2)(CO)3 + N2H4 → Co(NH2NH)(CO)3 + CH3CHCH2", "note": "Its own record has doubts.", "ωB97M-V": 99.4, "PW6B95-D3(BJ)": 95.2, "PBE0-D3(BJ)": 81.7, "r²SCAN-D4": 71.7}, {"member": "Ir(CH2CHCH2)(CO)3 + N2H4 → Ir(NH2NH)(CO)3 + CH3CHCH2", "ωB97M-V": 71.6, "PW6B95-D3(BJ)": 67.1, "PBE0-D3(BJ)": 49.8, "r²SCAN-D4": 30.5}, {"member": "Mo(CH2CHCH2)4 + N2H4 → Mo(CH2CHCH2)3(NH2NH) + CH3CHCH2", "ωB97M-V": 98.5, "PW6B95-D3(BJ)": 92.0, "PBE0-D3(BJ)": 80.4, "r²SCAN-D4": 60.5}, {"member": "Mo(CH2CHCH2)Cp(CO)2 + N2H4 → Mo(NH2NH)Cp(CO)2 + CH3CHCH2 (Cp is cyclopentadienyl, C5H5)", "ωB97M-V": 113.8, "PW6B95-D3(BJ)": 109.8, "PBE0-D3(BJ)": 99.6, "r²SCAN-D4": 78.6}, {"member": "Ni(CH2CHCH2)2 + N2H4 → Ni(CH2CHCH2)(NH2NH) + CH3CHCH2", "note": "Its own record has doubts.", "ωB97M-V": 69.5, "PW6B95-D3(BJ)": 69.9, "PBE0-D3(BJ)": 53.1, "r²SCAN-D4": 39.7}, {"member": "Ni(CH2CHCH2)Cp + N2H4 → Ni(NH2NH)Cp + CH3CHCH2 (Cp is cyclopentadienyl, C5H5)", "note": "Its own record has doubts.", "ωB97M-V": 75.1, "PW6B95-D3(BJ)": 74.7, "PBE0-D3(BJ)": 58.0, "r²SCAN-D4": 46.4}, {"member": "Pt(CH2CHCH2)2 + N2H4 → Pt(CH2CHCH2)(NH2NH) + CH3CHCH2", "ωB97M-V": 62.5, "PW6B95-D3(BJ)": 64.0, "PBE0-D3(BJ)": 45.5, "r²SCAN-D4": 31.5}, {"member": "Rh(CH2CHCH2)(CO)2 + N2H4 → Rh(NH2NH)(CO)2 + CH3CHCH2", "ωB97M-V": 78.4, "PW6B95-D3(BJ)": 74.9, "PBE0-D3(BJ)": 55.8, "r²SCAN-D4": 36.6}, {"member": "Rh(CH2CHCH2)3 + N2H4 → Rh(CH2CHCH2)2(NH2NH) + CH3CHCH2", "ωB97M-V": 69.0, "PW6B95-D3(BJ)": 66.2, "PBE0-D3(BJ)": 52.2, "r²SCAN-D4": 34.4}, {"member": "Ru(CH2CHCH2)2(cod) + N2H4 → Ru(CH2CHCH2)(NH2NH)(cod) + CH3CHCH2 (cod is 1,5-cyclooctadiene, C8H12)", "note": "Its own record has doubts.", "ωB97M-V": 99.5, "PW6B95-D3(BJ)": 92.7, "PBE0-D3(BJ)": 80.8, "r²SCAN-D4": 61.2}], "agreement": {"margin": 4.0, "all methods": {"on_each_member's_sign": {"agree": 10, "disagree": 0}, "on_each_pair's_order": {"agree": 33, "disagree": 0, "too_close_to_tell": 12}}, "PW6B95-D3(BJ) against ωB97M-V": {"on_each_member's_sign": {"agree": 10, "disagree": 0}, "on_each_pair's_order": {"agree": 35, "disagree": 0, "too_close_to_tell": 10}, "mean_difference": -3.08, "mean_absolute_difference_as_percent_of_the_mean_size": 4.1, "mean_absolute_difference_in_changes_between_members_as_percent_of_their_mean_size": 16.3}, "PBE0-D3(BJ) against ωB97M-V": {"on_each_member's_sign": {"agree": 10, "disagree": 0}, "on_each_pair's_order": {"agree": 35, "disagree": 0, "too_close_to_tell": 10}, "mean_difference": -18.0, "mean_absolute_difference_as_percent_of_the_mean_size": 21.5, "mean_absolute_difference_in_changes_between_members_as_percent_of_their_mean_size": 14.0}, "r²SCAN-D4 against ωB97M-V": {"on_each_member's_sign": {"agree": 10, "disagree": 0}, "on_each_pair's_order": {"agree": 33, "disagree": 0, "too_close_to_tell": 12}, "mean_difference": -34.6, "mean_absolute_difference_as_percent_of_the_mean_size": 41.3, "mean_absolute_difference_in_changes_between_members_as_percent_of_their_mean_size": 30.6}}}]}